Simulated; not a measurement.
{"series": "The ideal strength of bcc Mo in tension along [1 0 0], with a guest on 1 of 16 Mo sites", "what_changes": "the guest", "about": "These values are gathered from the members' own records, and the series may have further members that aren't given here. A pair of members is compared in the methods that have both. The methods disagree on it if two put it in opposite orders, each by more than any stated margin, and it's otherwise too close to tell if one is within that margin. Signs are counted likewise. A percentage is null where the mean size is within the margin. Agreement between methods doesn't show that they're right.", "quantities": [{"quantity": "the peak stress, in GPa", "methods_and_checks": ["The ideal strength is the first peak of the true stress against the engineering strain, along a path that keeps the cell's periodicity and the symmetry that the load leaves. It is an upper bound for a crystal with no defects, and real ones usually fail far below it. But where a guest's first peak comes at under 65% of the strain of the pure host's, its path is followed on, and a clearly higher peak is given in its place, unless the cell keeps a strain of over 5% along the load, or a change in energy of over 0.2 eV, once it's unloaded from there. Each functional followed its own path in VASP 6.6.1 (a patched build). Earlier instabilities were tested only in the pure host. Values of this sort haven't been checked against measurements."], "members": [{"member": "Li", "r2SCAN": 27.2, "PBEsol": 26.1, "RPBE": 23.7}, {"member": "Be", "r2SCAN": 26.6, "PBEsol": 25.4, "RPBE": 23.1}, {"member": "Mg", "r2SCAN": 26.8, "PBEsol": 25.7, "RPBE": 23.1}, {"member": "Al", "r2SCAN": 27.2, "PBEsol": 26.0, "RPBE": 23.5}, {"member": "Si", "r2SCAN": 26.3, "PBEsol": 25.1, "RPBE": 22.8}, {"member": "P", "r2SCAN": 24.9, "PBEsol": 23.9, "RPBE": 21.7}, {"member": "S", "note": "The guest's cell distorts with no load, and only one of that distortion's orientations to the load was followed.", "r2SCAN": 21.1, "PBEsol": 21.7, "RPBE": 18.3}, {"member": "Ca", "r2SCAN": 25.7, "PBEsol": 25.0, "RPBE": 22.0}, {"member": "Sc", "r2SCAN": 28.9, "PBEsol": 28.0, "RPBE": 25.0}, {"member": "Ti", "r2SCAN": 31.4, "PBEsol": 30.3, "RPBE": 27.3}, {"member": "V", "r2SCAN": 31.0, "PBEsol": 29.9, "RPBE": 27.1}, {"member": "Cr", "note": "At the highest stress, r²SCAN has a state with moments of up to 1.9 μB that is 5.0 meV an atom lower. On the same structure its stress is about 30.1 GPa, against 30.4 without spin.", "r2SCAN": 30.4, "PBEsol": 28.9, "RPBE": 26.3}, {"member": "Mn", "note": "In PBEsol the cell's moment is 1.4 μB with no load and 2.5 at the highest stress, where r²SCAN starts with 2.5, so it may follow another magnetic state.", "r2SCAN": 27.7, "PBEsol": 26.8, "RPBE": 24.3}, {"member": "Fe", "r2SCAN": 27.8, "PBEsol": 26.6, "RPBE": 24.2}, {"member": "Ni", "r2SCAN": 25.4, "PBEsol": 23.9, "RPBE": 21.8}, {"member": "Cu", "r2SCAN": 25.1, "PBEsol": 23.9, "RPBE": 21.6}, {"member": "Zn", "r2SCAN": 25.4, "PBEsol": 24.3, "RPBE": 22.1}, {"member": "Ga", "r2SCAN": 25.7, "PBEsol": 24.6, "RPBE": 22.3}, {"member": "Ge", "r2SCAN": 25.5, "PBEsol": 24.4, "RPBE": 22.1}, {"member": "As", "r2SCAN": 24.9, "PBEsol": 23.8, "RPBE": 21.5}, {"member": "Se", "r2SCAN": 25.0, "PBEsol": 24.3, "RPBE": 22.0}, {"member": "Y", "r2SCAN": 25.5, "PBEsol": 24.6, "RPBE": 21.9}, {"member": "Zr", "r2SCAN": 28.7, "PBEsol": 27.7, "RPBE": 24.9}, {"member": "Nb", "r2SCAN": 31.0, "PBEsol": 29.9, "RPBE": 27.1}, {"member": "Ru", "r2SCAN": 27.9, "PBEsol": 26.0, "RPBE": 23.6}, {"member": "Rh", "r2SCAN": 25.0, "PBEsol": 23.5, "RPBE": 21.3}, {"member": "Pd", "r2SCAN": 23.4, "PBEsol": 22.0, "RPBE": 19.9}, {"member": "Ag", "r2SCAN": 23.1, "PBEsol": 21.9, "RPBE": 19.8}, {"member": "Cd", "r2SCAN": 23.2, "PBEsol": 22.1, "RPBE": 19.9}, {"member": "In", "r2SCAN": 23.7, "PBEsol": 22.5, "RPBE": 20.3}, {"member": "Sn", "r2SCAN": 24.1, "PBEsol": 22.8, "RPBE": 20.6}, {"member": "Sb", "r2SCAN": 24.1, "PBEsol": 22.6, "RPBE": 20.4}, {"member": "Te", "r2SCAN": 23.6, "PBEsol": 22.2, "RPBE": 20.1}, {"member": "La", "r2SCAN": 24.0, "PBEsol": 23.4, "RPBE": 20.1}, {"member": "Hf", "r2SCAN": 29.2, "PBEsol": 28.1, "RPBE": 25.2}, {"member": "Ta", "r2SCAN": 31.2, "PBEsol": 29.9, "RPBE": 27.1}, {"member": "W", "r2SCAN": 31.5, "PBEsol": 30.1, "RPBE": 27.3}, {"member": "Re", "r2SCAN": 30.6, "PBEsol": 28.7, "RPBE": 26.2}, {"member": "Os", "r2SCAN": 28.5, "PBEsol": 26.3, "RPBE": 24.1}, {"member": "Ir", "r2SCAN": 25.3, "PBEsol": 23.5, "RPBE": 21.4}, {"member": "Pt", "r2SCAN": 22.7, "PBEsol": 20.9, "RPBE": 19.1}, {"member": "Au", "r2SCAN": 21.9, "PBEsol": 20.3, "RPBE": 18.5}, {"member": "Pb", "r2SCAN": 22.1, "PBEsol": 20.8, "RPBE": 18.8}, {"member": "Bi", "r2SCAN": 22.2, "PBEsol": 20.9, "RPBE": 18.8}], "agreement": {"margin": 0.2, "all methods": {"on_each_member's_sign": {"agree": 44, "disagree": 0}, "on_each_pair's_order": {"agree": 854, "disagree": 13, "too_close_to_tell": 79}}, "PBEsol against r2SCAN": {"on_each_member's_sign": {"agree": 44, "disagree": 0}, "on_each_pair's_order": {"agree": 866, "disagree": 10, "too_close_to_tell": 70}, "mean_difference": -1.21, "mean_absolute_difference_as_percent_of_the_mean_size": 4.7, "mean_absolute_difference_in_changes_between_members_as_percent_of_their_mean_size": 13.0}, "RPBE against r2SCAN": {"on_each_member's_sign": {"agree": 44, "disagree": 0}, "on_each_pair's_order": {"agree": 865, "disagree": 2, "too_close_to_tell": 79}, "mean_difference": -3.64, "mean_absolute_difference_as_percent_of_the_mean_size": 13.9, "mean_absolute_difference_in_changes_between_members_as_percent_of_their_mean_size": 12.0}}}, {"quantity": "the peak stress's change from the pure host's, in per cent", "methods_and_checks": ["The ideal strength is the first peak of the true stress against the engineering strain, along a path that keeps the cell's periodicity and the symmetry that the load leaves. It is an upper bound for a crystal with no defects, and real ones usually fail far below it. But where a guest's first peak comes at under 65% of the strain of the pure host's, its path is followed on, and a clearly higher peak is given in its place, unless the cell keeps a strain of over 5% along the load, or a change in energy of over 0.2 eV, once it's unloaded from there. Each functional followed its own path in VASP 6.6.1 (a patched build). Earlier instabilities were tested only in the pure host. Values of this sort haven't been checked against measurements."], "members": [{"member": "Li", "r2SCAN": -13.9, "PBEsol": -13.3, "RPBE": -13.5}, {"member": "Be", "r2SCAN": -15.8, "PBEsol": -15.5, "RPBE": -15.6}, {"member": "Mg", "r2SCAN": -15.1, "PBEsol": -14.5, "RPBE": -15.6}, {"member": "Al", "r2SCAN": -13.8, "PBEsol": -13.8, "RPBE": -14.3}, {"member": "Si", "r2SCAN": -16.8, "PBEsol": -16.6, "RPBE": -16.9}, {"member": "P", "r2SCAN": -20.9, "PBEsol": -20.7, "RPBE": -20.9}, {"member": "S", "note": "The guest's cell distorts with no load, and only one of that distortion's orientations to the load was followed.", "r2SCAN": -33.3, "PBEsol": -28.1, "RPBE": -33.3}, {"member": "Ca", "r2SCAN": -18.6, "PBEsol": -17.0, "RPBE": -19.6}, {"member": "Sc"}, {"member": "Ti", "r2SCAN": -0.4, "PBEsol": 0.6, "RPBE": -0.3}, {"member": "V", "PBEsol": -0.9}, {"member": "Cr", "note": "At the highest stress, r²SCAN has a state with moments of up to 1.9 μB that is 5.0 meV an atom lower. On the same structure its stress is about 30.1 GPa, against 30.4 without spin.", "PBEsol": -4.0}, {"member": "Mn", "note": "In PBEsol the cell's moment is 1.4 μB with no load and 2.5 at the highest stress, where r²SCAN starts with 2.5, so it may follow another magnetic state.", "r2SCAN": -12.2, "PBEsol": -11.1, "RPBE": -11.5}, {"member": "Fe", "r2SCAN": -11.8, "PBEsol": -11.8, "RPBE": -11.7}, {"member": "Ni", "r2SCAN": -19.5, "PBEsol": -20.7, "RPBE": -20.3}, {"member": "Cu", "r2SCAN": -20.4, "PBEsol": -20.8, "RPBE": -21.0}, {"member": "Zn", "r2SCAN": -19.4, "PBEsol": -19.2, "RPBE": -19.5}, {"member": "Ga", "r2SCAN": -18.4, "PBEsol": -18.2, "RPBE": -18.6}, {"member": "Ge", "r2SCAN": -19.3, "PBEsol": -18.9, "RPBE": -19.4}, {"member": "As", "r2SCAN": -21.2, "PBEsol": -20.8, "RPBE": -21.4}, {"member": "Se", "r2SCAN": -20.7, "PBEsol": -19.2, "RPBE": -19.9}, {"member": "Y", "r2SCAN": -19.2, "PBEsol": -18.4, "RPBE": -20.2}, {"member": "Zr", "PBEsol": -8.0, "RPBE": -9.0}, {"member": "Nb", "PBEsol": -0.6}, {"member": "Ru", "r2SCAN": -11.5, "PBEsol": -13.7, "RPBE": -13.9}, {"member": "Rh", "r2SCAN": -20.7, "PBEsol": -22.1, "RPBE": -22.3}, {"member": "Pd", "r2SCAN": -25.8, "PBEsol": -27.1, "RPBE": -27.3}, {"member": "Ag", "r2SCAN": -26.9, "PBEsol": -27.4, "RPBE": -27.8}, {"member": "Cd", "r2SCAN": -26.4, "PBEsol": -26.7, "RPBE": -27.2}, {"member": "In", "r2SCAN": -24.8, "PBEsol": -25.5, "RPBE": -26.0}, {"member": "Sn", "r2SCAN": -23.7, "PBEsol": -24.4, "RPBE": -24.9}, {"member": "Sb", "r2SCAN": -23.7, "PBEsol": -24.9, "RPBE": -25.4}, {"member": "Te", "r2SCAN": -25.1, "PBEsol": -26.2, "RPBE": -26.7}, {"member": "La", "r2SCAN": -24.0, "PBEsol": -22.4, "RPBE": -26.6}, {"member": "Hf"}, {"member": "Ta", "PBEsol": -0.6}, {"member": "W", "r2SCAN": -0.1, "PBEsol": -0.2, "RPBE": -0.3}, {"member": "Re", "r2SCAN": -3.0}, {"member": "Os", "PBEsol": -12.6, "RPBE": -12.0}, {"member": "Ir", "r2SCAN": -19.8, "PBEsol": -22.1, "RPBE": -22.0}, {"member": "Pt", "r2SCAN": -28.2, "PBEsol": -30.4, "RPBE": -30.4}, {"member": "Au", "r2SCAN": -30.6, "PBEsol": -32.5, "RPBE": -32.4}, {"member": "Pb", "r2SCAN": -30.0, "PBEsol": -30.9, "RPBE": -31.5}, {"member": "Bi", "r2SCAN": -29.6, "PBEsol": -30.7, "RPBE": -31.4}]}]}